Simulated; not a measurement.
{"series": "Adsorption of AlMe2Cl on bare oxides, beyond DFT", "what_changes": "the oxide", "about": "These values are gathered from the members' own records, and the series may have further members that aren't given here. A pair of members is compared in the methods that have both. The methods disagree on it if two put it in opposite orders, each by more than any stated margin, and it's otherwise too close to tell if one is within that margin. Signs are counted likewise. A percentage is null where the mean size is within the margin. Agreement between methods doesn't show that they're right.", "quantities": [{"quantity": "adsorption energy, in eV", "methods_and_checks": ["Plane-wave PAW DFT, with one adsorbate in a periodic slab's cell. A learned potential proposed the poses, r²SCAN+rVV10 relaxed the best, and the other functionals took its lowest structure, which they relaxed again on metals and left as it was elsewhere, so another form may be lower in them. Each value is for the lowest structure found in which the adsorbate stays whole, counted from the clean slab and the free adsorbate, and is negative for binding. A member that reacted in every start, or in effect in its lowest structure, is missing. Reactions weren't searched for and no barrier was calculated, so a member with no remark on a lower product may be only metastable too. Members can also differ in their cell, as each one's coverage shows, and unlike surfaces in their slab's thickness and in how fully they're ended. The methods beyond DFT are single points on r²SCAN+rVV10's structures. The RPA takes the whole slab and PBEsol's orbitals, and rSE adds renormalised single excitations. A CCSD(T)-corrected value is RPA+rSE's on the slab, or failing that r²SCAN+rVV10's, plus CCSD(T)'s difference from it on a capped cluster."], "members": [{"member": "bare MgO(100)", "note": "0.7 per nm²; Al bonded to the surface's O at 1.83 Å; counted from the monomer, though its vapour can be largely dimers; in r²SCAN+rVV10 its class is unchecked against measurements; in RPA+rSE its class is unchecked against measurements", "RPA+rSE": -2.13, "RPA": -1.95, "r²SCAN+rVV10": -2.3, "rev-vdW-DF2": -1.94, "RPBE-D3": -2.2, "HSE06-D3": -2.61, "ωB97M-V": -2.3}, {"member": "bare α-Al₂O₃(0001)", "note": "0.7 per nm²; Al bonded to the surface's O at 1.86 Å; counted from the monomer, though its vapour can be largely dimers; in r²SCAN+rVV10 its class is unchecked against measurements; in RPA+rSE its class is unchecked against measurements", "RPA+rSE": -4.14, "RPA": -3.97, "r²SCAN+rVV10": -4.46, "rev-vdW-DF2": -4.02, "RPBE-D3": -3.88, "HSE06-D3": -4.56, "ωB97M-V": -4.36}, {"member": "bare α-quartz SiO₂(0001), closed by siloxane bridges", "note": "0.7 per nm²; Al bonded to the surface's O at 2.25 Å; counted from the monomer, though its vapour can be largely dimers; in r²SCAN+rVV10 its class is unchecked against measurements; in CCSD(T) its class is unchecked against measurements", "CCSD(T)-corrected": -0.52, "RPA+rSE": -0.55, "RPA": -0.4, "r²SCAN+rVV10": -0.6, "rev-vdW-DF2": -0.48, "RPBE-D3": -0.46, "HSE06-D3": -0.67, "ωB97M-V": -0.65}, {"member": "bare anatase TiO₂(101)", "note": "0.9 per nm²; Cl bonded to the surface's Ti at 2.57 Å; counted from the monomer, though its vapour can be largely dimers; in r²SCAN+rVV10 its class is unchecked against measurements; in RPA+rSE its class is unchecked against measurements", "RPA+rSE": -2.36, "RPA": -1.81, "r²SCAN+rVV10": -2.13, "rev-vdW-DF2": -1.81, "RPBE-D3": -1.8, "HSE06-D3": -2.24, "ωB97M-V": -2.12}, {"member": "bare Cu₂O(111)", "note": "0.8 per nm²; Cl bonded to the surface's Cu at 2.20 Å; counted from a metastable form of the clean slab; counted from the monomer, though its vapour can be largely dimers; the search also met a lower product of a reaction, at -3.92 eV in r²SCAN+rVV10; in r²SCAN+rVV10 its class is unchecked against measurements; in RPA+rSE its class is unchecked against measurements", "RPA+rSE": -3.06, "RPA": -2.74, "r²SCAN+rVV10": -2.81, "rev-vdW-DF2": -2.51, "RPBE-D3": -2.5, "HSE06-D3": -3.25, "ωB97M-V": -3.3}, {"member": "bare wurtzite ZnO(10-10)", "note": "0.7 per nm²; Al bonded to the surface's O at 1.81 Å; counted from the monomer, though its vapour can be largely dimers; the search also met a lower product of a reaction, at -3.26 eV in r²SCAN+rVV10; in r²SCAN+rVV10 its class is unchecked against measurements; in RPA+rSE its class is unchecked against measurements", "RPA+rSE": -2.69, "RPA": -2.58, "r²SCAN+rVV10": -2.87, "rev-vdW-DF2": -2.48, "RPBE-D3": -2.67, "HSE06-D3": -2.99, "ωB97M-V": -2.92}, {"member": "bare β-Ga₂O₃(010)", "note": "0.7 per nm²; Al bonded to the surface's O at 1.79 Å; counted from a metastable form of the clean slab; counted from the monomer, though its vapour can be largely dimers; the search also met a lower product of a reaction, at -5.13 eV in r²SCAN+rVV10; in r²SCAN+rVV10 its class is unchecked against measurements; in RPA+rSE its class is unchecked against measurements", "RPA+rSE": -2.9, "RPA": -2.74, "r²SCAN+rVV10": -3.15, "rev-vdW-DF2": -2.62, "RPBE-D3": -2.28, "HSE06-D3": -3.18, "ωB97M-V": -3.12}, {"member": "bare bixbyite Y₂O₃(111)", "note": "0.5 per nm²; Al bonded to the surface's O at 1.77 Å, with 1 Al–Cl bond much stretched; counted from the monomer, though its vapour can be largely dimers; in r²SCAN+rVV10 its class is unchecked against measurements; its own record has a doubt; in RPA+rSE its class is unchecked against measurements", "RPA+rSE": -3.45, "RPA": -3.39, "r²SCAN+rVV10": -3.6, "rev-vdW-DF2": -3.24, "RPBE-D3": -3.1, "HSE06-D3": -3.78, "ωB97M-V": -3.75}, {"member": "bare monoclinic ZrO₂(-111)", "note": "0.8 per nm²; Al bonded to the surface's O at 1.76 Å; counted from the monomer, though its vapour can be largely dimers; in r²SCAN+rVV10 its class is unchecked against measurements; in RPA+rSE its class is unchecked against measurements", "RPA+rSE": -2.73, "RPA": -2.58, "r²SCAN+rVV10": -2.84, "rev-vdW-DF2": -2.45, "RPBE-D3": -2.28, "HSE06-D3": -3.02, "ωB97M-V": -2.92}, {"member": "bare bixbyite In₂O₃(111)", "note": "0.6 per nm²; Al bonded to the surface's O at 1.80 Å; counted from the monomer, though its vapour can be largely dimers; in r²SCAN+rVV10 its class is unchecked against measurements; its own record has a doubt; in RPA+rSE its class is unchecked against measurements", "RPA+rSE": -2.85, "RPA": -2.77, "r²SCAN+rVV10": -3.1, "rev-vdW-DF2": -2.68, "RPBE-D3": -2.5, "HSE06-D3": -3.19, "ωB97M-V": -3.18}, {"member": "bare hexagonal La₂O₃(0001)", "note": "0.8 per nm²; Al bonded to the surface's O at 1.79 Å; counted from the monomer, though its vapour can be largely dimers; in r²SCAN+rVV10 its class is unchecked against measurements; in RPA+rSE its class is unchecked against measurements", "RPA+rSE": -2.66, "RPA": -2.63, "r²SCAN+rVV10": -2.87, "rev-vdW-DF2": -2.46, "RPBE-D3": -2.26, "HSE06-D3": -3.17, "ωB97M-V": -2.9}, {"member": "bare monoclinic HfO₂(-111)", "note": "0.8 per nm²; Al bonded to the surface's O at 1.76 Å; counted from the monomer, though its vapour can be largely dimers; in r²SCAN+rVV10 its class is unchecked against measurements; in RPA+rSE its class is unchecked against measurements", "RPA+rSE": -2.83, "RPA": -2.68, "r²SCAN+rVV10": -2.94, "rev-vdW-DF2": -2.51, "RPBE-D3": -2.32, "HSE06-D3": -3.08, "ωB97M-V": -3.0}], "agreement": {"margin": 0.05, "all methods": {"on_each_member's_sign": {"agree": 12, "disagree": 0}, "on_each_pair's_order": {"agree": 45, "disagree": 12, "too_close_to_tell": 9}}, "RPA against RPA+rSE": {"on_each_member's_sign": {"agree": 12, "disagree": 0}, "on_each_pair's_order": {"agree": 57, "disagree": 1, "too_close_to_tell": 8}, "mean_difference": 0.176, "mean_absolute_difference_as_percent_of_the_mean_size": 6.5, "mean_absolute_difference_in_changes_between_members_as_percent_of_their_mean_size": 15.7}, "r²SCAN+rVV10 against RPA+rSE": {"on_each_member's_sign": {"agree": 12, "disagree": 0}, "on_each_pair's_order": {"agree": 54, "disagree": 6, "too_close_to_tell": 6}, "mean_difference": -0.11, "mean_absolute_difference_as_percent_of_the_mean_size": 7.0, "mean_absolute_difference_in_changes_between_members_as_percent_of_their_mean_size": 21.9}, "rev-vdW-DF2 against RPA+rSE": {"on_each_member's_sign": {"agree": 12, "disagree": 0}, "on_each_pair's_order": {"agree": 53, "disagree": 3, "too_close_to_tell": 10}, "mean_difference": 0.263, "mean_absolute_difference_as_percent_of_the_mean_size": 9.7, "mean_absolute_difference_in_changes_between_members_as_percent_of_their_mean_size": 18.8}, "RPBE-D3 against RPA+rSE": {"on_each_member's_sign": {"agree": 12, "disagree": 0}, "on_each_pair's_order": {"agree": 51, "disagree": 5, "too_close_to_tell": 10}, "mean_difference": 0.342, "mean_absolute_difference_as_percent_of_the_mean_size": 13.1, "mean_absolute_difference_in_changes_between_members_as_percent_of_their_mean_size": 29.9}, "HSE06-D3 against RPA+rSE": {"on_each_member's_sign": {"agree": 12, "disagree": 0}, "on_each_pair's_order": {"agree": 57, "disagree": 3, "too_close_to_tell": 6}, "mean_difference": -0.283, "mean_absolute_difference_as_percent_of_the_mean_size": 11.2, "mean_absolute_difference_in_changes_between_members_as_percent_of_their_mean_size": 21.3}, "ωB97M-V against RPA+rSE": {"on_each_member's_sign": {"agree": 12, "disagree": 0}, "on_each_pair's_order": {"agree": 60, "disagree": 1, "too_close_to_tell": 5}, "mean_difference": -0.181, "mean_absolute_difference_as_percent_of_the_mean_size": 8.2, "mean_absolute_difference_in_changes_between_members_as_percent_of_their_mean_size": 15.6}}}]}